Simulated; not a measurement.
{"series": "Single impacts of Kr at 25 eV on bare TiN(100), along the normal", "what_changes": "the aim", "about": "These values are gathered from the members' own records, and the series may have further members that aren't given here. A pair of members is compared in the methods that have both. The methods disagree on it if two put it in opposite orders, each by more than any stated margin, and it's otherwise too close to tell if one is within that margin. Signs are counted likewise. A percentage is null where the mean size is within the margin. Agreement between methods doesn't show that they're right.", "quantities": [{"quantity": "the share of its energy that the projectile takes away, in %", "methods_and_checks": ["Each value is from one trajectory of a neutral atom into a slab at rest, by Born–Oppenheimer dynamics in VASP in the functional that is named. It hasn't been checked against measurements. The periodic cells are small, which can change what leaves and the damage. Such cells were tested against much larger ones with Ar, on a learned potential. Where either cell lost an atom off its top, both lost as many in about 70%. The counts of broken bonds differed by 28% of their mean. Bonds are judged by distance."], "members": [{"member": "a point 0.1 Å from the highest Ti atom", "note": "In r²SCAN: The Kr is reflected, and keeps 5.89 eV (23.6% of its energy). Nothing else leaves within 399 fs. No bond is left broken or new.", "r²SCAN": 23.6}, {"member": "point 1 of an evenly scattered sequence", "note": "In r²SCAN: The Kr is reflected, and keeps 7.94 eV (31.8% of its energy). Nothing else leaves within 289 fs. No bond is left broken or new.", "r²SCAN": 31.8}]}, {"quantity": "the projectile's greatest depth beneath the host's highest atom, in Å", "methods_and_checks": ["Each value is from one trajectory of a neutral atom into a slab at rest, by Born–Oppenheimer dynamics in VASP in the functional that is named. It hasn't been checked against measurements."], "members": [{"member": "a point 0.1 Å from the highest Ti atom", "r²SCAN": -1.07}, {"member": "point 1 of an evenly scattered sequence", "r²SCAN": -0.51}]}, {"quantity": "the greatest kinetic energy of any of the slab's atoms, in eV", "methods_and_checks": ["Each value is from one trajectory of a neutral atom into a slab at rest, by Born–Oppenheimer dynamics in VASP in the functional that is named. It hasn't been checked against measurements."], "members": [{"member": "a point 0.1 Å from the highest Ti atom", "r²SCAN": 10.76}, {"member": "point 1 of an evenly scattered sequence", "r²SCAN": 6.07}]}, {"quantity": "the potential energy at the step with the greatest force on the projectile, in eV", "methods_and_checks": ["Single points in VASP on structures from one r²SCAN trajectory for each member, counted from the slab at rest and the projectile far away. All the methods share those structures, and what an impact leaves is partly chance, so their agreement doesn't make a jump between members a trend. No such energy has been checked against a measurement."], "members": [{"member": "a point 0.1 Å from the highest Ti atom", "r²SCAN": 11.93, "r²SCAN+rVV10": 11.69, "PBEsol": 11.13, "RPBE": 12.53}, {"member": "point 1 of an evenly scattered sequence", "r²SCAN": 12.11, "r²SCAN+rVV10": 11.85, "PBEsol": 11.16, "RPBE": 12.84}], "agreement": {"margin": 0.2, "all methods": {"on_each_member's_sign": {"agree": 2, "disagree": 0}, "on_each_pair's_order": {"agree": 0, "disagree": 0, "too_close_to_tell": 1}}, "r²SCAN+rVV10 against r²SCAN": {"on_each_member's_sign": {"agree": 2, "disagree": 0}, "on_each_pair's_order": {"agree": 0, "disagree": 0, "too_close_to_tell": 1}, "mean_difference": -0.25, "mean_absolute_difference_as_percent_of_the_mean_size": 2.1, "mean_absolute_difference_in_changes_between_members_as_percent_of_their_mean_size": null}, "PBEsol against r²SCAN": {"on_each_member's_sign": {"agree": 2, "disagree": 0}, "on_each_pair's_order": {"agree": 0, "disagree": 0, "too_close_to_tell": 1}, "mean_difference": -0.875, "mean_absolute_difference_as_percent_of_the_mean_size": 7.3, "mean_absolute_difference_in_changes_between_members_as_percent_of_their_mean_size": null}, "RPBE against r²SCAN": {"on_each_member's_sign": {"agree": 2, "disagree": 0}, "on_each_pair's_order": {"agree": 0, "disagree": 0, "too_close_to_tell": 1}, "mean_difference": 0.665, "mean_absolute_difference_as_percent_of_the_mean_size": 5.5, "mean_absolute_difference_in_changes_between_members_as_percent_of_their_mean_size": null}}}]}